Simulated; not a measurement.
{"material": "P4/mmm MnPd(001) on F-43m ZnSe(100)", "family": "metals on semiconductors and insulators", "design": {"substrate": "ZnSe", "film": "MnPd", "fit": 1}, "method": "One abrupt interface between two stoichiometric slabs in vacuum, at 0 K, with the film strained to the substrate. Indices are on the axes of each space group's standard setting. Each crystal was relaxed beforehand in r²SCAN+rVV10 in VASP. The learned potential PET-MAD ranked its faces and endings, and with D3 chose the arrangement, and but for magnetic metals and some other magnets set the film's thinning and inner displacements and each slab's far face, which DFT holds as they are. r²SCAN+rVV10 in our DFT code (PAW, 480 eV, dipole correction) relaxed up to 6 Å on each side of the interface, and the same atoms of each slab alone, for up to three pairs of endings. The values are those of the pair with the highest work of separation less the cost of its two cuts, which is the potential's less what the bare slabs gain in DFT. Band edges are those of the unstrained bulk crystals in HSE06, plus any spin–orbit shift from r²SCAN in VASP, lined up by the atoms' potentials in each slab's middle, and followed to the interface along any field there.", "check_against_measurements": {"summary": "The barriers were compared with published measurements on 249 pairs, whatever face was measured and with a pair's two barriers related by its measured gap, and were 0.45 eV off for electrons and 0.53 for holes (root mean square), with the largest misses on wide gaps. Their differences between two substrates under one metal beat predicting none, though for electrons only narrowly without the gaps of over 5 eV, but those between two metals on one substrate didn't: they were 0.44 eV off against 0.38, though 70% of those measured at 0.2 eV or more had the right sign. The works were compared with those of 62 pairs, mostly from liquid drops on ceramics or glass and then raised by 28% (the median by which the solid metals' calculated surface energies exceed their liquids' measured surface tensions), and were 0.76 J/m² too high on average, most of all on nitrides, SiC and diamond, and their differences were worse than predicting none (1.04 against 0.54 J/m²). The dipole is unchecked. Where two metals' barriers were calculated to differ by 0.65 eV or more, the measured difference was typically a third of that, so a ranking of metals is the calculation's, and may not hold in real contacts. The 25 electron barriers that were calculated at 0.6 eV or less, with 1.5 eV or more for holes, were 0.5 eV too low on average. About a fifth of the library was added after this comparison: most of its magnets, ordered alloys and semimetals, every crystal of over 24 atoms, and those with Pr, Nd or a noble gas. Eleven electron barriers with those metals, seven of them Cr's, were then 0.77 eV off, or 0.43 without Cr on BN, which was 2.2 eV too low. Three more were stopped unfinished.", "properties": {"electron barrier": {"bar": "missed, with an error in a change of substrate of 0.63 eV, against a bar of 0.40 and 1.31 for predicting no change", "least_change_taken_as_resolved": "0.65 eV"}, "hole barrier": {"bar": "missed, with an error in a change of substrate of 0.80 eV, against a bar of 0.40 and 1.71 for predicting no change", "least_change_taken_as_resolved": "0.8 eV"}}, "failed": {"a barrier's change between two metals on one substrate": "an error of 0.44 eV, against a bar of 0.40 and 0.38 for predicting no change", "work of separation": "an error in a change of 1.04 J/m², against a bar of 0.45 and 0.54 for predicting no change"}}, "known_limit": "Against measurements of liquid metals on crystals with a gap, this method's works of separation did worse than predicting no change. They are those of ideal, clean faces, and can be many times the measured ones, above all on diamond, SiC and nitrides. Our DFT code often warns that a k-mesh, which is shifted off Γ, lacks the crystal's symmetry. For 107 bulk crystals with that warning, the HSE06 gaps were within 0.1 eV of VASP's. Its effect on the slabs is untested.", "warnings": ["r²SCAN often makes a magnetic metal's moments too large, as it may MnPd's.", "Nothing tests how far the two crystals would react in time, or whether this interface could be grown. Other faces, endings or oxygen contents can give very different values."], "caution": "Some of these results are doubtful; see the notes after them.", "substrate": {"formula": "ZnSe", "space_group": "F-43m", "lattice_lengths_A": [5.645, 5.645, 5.645], "face": "(100)", "cells_in_the_ending": 2, "outer_planes_before_relaxing": "Se, Zn₂ at 1.4 Å, Se₂ at 2.8 Å", "on_the_relaxed_bare_face": "each element's outermost atom lies at a depth of 0.0 Å for Se and 1.7 Å for Zn", "hse06_gap_eV": 2.34, "r2scan_rvv10_gap_without_spin_orbit_coupling_eV": 1.87, "spin_orbit_coupling_included": true, "bare_ionisation_energy_eV": 7.24, "bare_electron_affinity_eV": 4.89}, "film": {"formula": "MnPd", "space_group": "P4/mmm", "lattice_lengths_A": [2.842, 2.842, 3.6], "face": "(001)", "cells_in_the_ending": 1, "outer_planes_before_relaxing": "Mn₂, Pd₂ at 1.8 Å", "on_the_relaxed_bare_face": "each element's outermost atom lies at a depth of 0.0 Å for Mn and 1.8 Å for Pd", "note": "The lattice lengths are the unstrained crystal's, and the bare levels the strained film's.", "bare_work_function_eV": 4.39}, "fit": "2 cells of MnPd(001) on 2 of ZnSe(100), with [100] along [001], in 31.9 Å² and 60 atoms; the film is strained by −0.7% and −0.7% in the plane and +0.8% along its normal", "values": {"electron_barrier_eV": 1.3, "hole_barrier_eV": 1.04, "work_of_separation_J_per_m2": 1.63, "shortest_distance_across_A": 2.49, "interface_dipole_eV": -1.81}, "standard_errors": {}, "definitions": {"electron_barrier_eV": "The substrate's conduction edge less the Fermi level.", "hole_barrier_eV": "The Fermi level less the substrate's valence edge.", "work_of_separation_J_per_m2": "The energy to part the interface into two relaxed slabs, with the film still strained.", "shortest_distance_across_A": "The shortest distance between an atom of the substrate and one of the film.", "interface_dipole_eV": "How far joining raises the film's levels against the substrate's, from where a common vacuum level puts them."}, "search": ["the learned potential PET-MAD, with D3's dispersion, relaxed 32 placings of 4 pairs of endings, and has a work of separation of 2.96 J/m² for this one", "ZnSe(100) is made neutral by a partly filled outer plane, and ends, before relaxing and in 2 cells of its face, in Se, Zn₂ at 1.4 Å, Se₂ at 2.8 Å", "MnPd ends, before relaxing and in one cell of its face, in Mn₂, Pd₂ at 1.8 Å", "the potential has no spin, and was given V in place of Mn", "in the search, magnetic MnPd kept its bulk's structure throughout"], "other_endings": ["in the same DFT with ZnSe ending in Zn, Se₂ at 1.4 Å, Zn₂ at 2.8 Å, which ranks 0.30 J/m² behind: electron barrier 0.53 eV, hole barrier 1.81 eV, dipole +0.35 eV and work of separation 1.04 J/m², with a bare ionisation energy of 5.85 eV for ZnSe and Mn–Se nearest across (its joined cell's furthest atom, of Zn, moved 2.60 Å; less sure, for a rearranged joined cell and a rearranged bare slab)"], "bonding": "shortest distance across 2.49 Å (Mn–Se, the film's atom first); contacts within 1.17 times their covalent radii and 0.7 Å of both atoms' shortest: Mn–Se 12.6 per nm² at 2.49–2.66 Å, Mn–Zn 12.6 per nm² at 2.77–2.78 Å", "magnetism": ["bulk MnPd is antiferromagnetic, with 4.1 µB on Mn, which came lowest from 6 collinear starts in VASP's r²SCAN before it was relaxed, by 89 meV for each magnetic atom; longer and non-collinear orders weren't tried, and the real crystal's may differ", "in our DFT code's spheres, which differ from VASP's, its magnetic atoms nearest the interface have 4.0 µB on Mn, against 4.3 µB on Mn at the bare face; inside the slab they have 4.1 µB on Mn", "MnPd's cells are counted as magnetic ones, and its slab's moments needn't cancel", "with spins started as in the bulk, the joined cell has 0.4 µB, and its parts 0.0"], "moments_of_the_structures_atoms_bohr_magnetons": [0.0, -0.0, -0.0, 0.0, -0.0, 0.0, 0.0, 0.0, 0.0, 0.0, 0.0, 0.0, 0.0, 0.0, 0.0, 0.0, 0.0, 0.0, 0.0, 0.0, 0.0, 0.0, 0.0, 0.01, 0.01, 0.03, 0.03, -0.01, -0.0, -0.0, 4.1, -4.1, 0.0, 0.0, 4.1, -4.1, 0.0, 0.0, 4.08, -4.06, 0.04, 0.0, 4.01, -4.05, -0.0, -0.0, 4.1, -4.1, 0.0, 0.0, 4.1, -4.1, 0.0, -0.0, 4.08, -4.06, 0.04, 0.03, 4.01, -4.0], "structure": {"cell_A": [[3.991, 3.991, 0.0], [-3.991, 3.991, 0.0], [0.0, 0.0, 48.0]], "symbols": "Se Zn Zn Se Se Zn Zn Se Se Zn Zn Se Se Zn Zn Se Se Zn Zn Se Se Zn Zn Se Se Zn Zn Se Pd Pd Mn Mn Pd Pd Mn Mn Pd Pd Mn Mn Pd Pd Mn Mn Pd Pd Mn Mn Pd Pd Mn Mn Pd Pd Mn Mn Pd Pd Mn Mn", "substrate_atoms": 28, "positions_from_the_learned_potential_A": [[-0.01, 1.99, 7.2], [-0.0, 0.49, 8.93], [-0.0, 3.5, 8.92], [1.99, 3.99, 10.25], [-2.0, 3.99, 10.25], [-1.97, 5.99, 11.68], [1.98, 5.99, 11.68], [-0.0, 2.0, 13.08], [-0.0, 5.99, 13.08], [0.0, 0.0, 14.49], [0.0, 3.99, 14.49], [2.0, 3.99, 15.9], [-2.0, 3.99, 15.9], [2.0, 2.0, 17.32], [-2.0, 2.0, 17.32], [0.0, 2.0, 18.73], [0.0, 5.99, 18.73], [0.0, 0.0, 20.14], [0.0, 3.99, 20.14], [2.0, 3.96, 21.56], [-2.0, 4.04, 21.53], [-1.99, 5.97, 23.04], [-1.99, 2.03, 22.86], [-0.1, 1.92, 24.36], [0.1, 5.91, 24.36], [3.7, 3.78, 25.96], [0.3, 3.77, 25.96], [-1.99, 5.31, 26.62], [0.01, 3.37, 40.8], [2.0, 5.37, 40.8], [0.01, 5.37, 38.98], [2.0, 3.37, 38.98], [0.01, 3.37, 37.17], [2.0, 5.37, 37.17], [0.01, 5.37, 35.36], [2.0, 3.37, 35.36], [0.01, 3.37, 33.55], [2.0, 5.37, 33.55], [0.01, 5.37, 31.73], [2.0, 3.37, 31.73], [0.01, 3.37, 29.92], [2.0, 5.37, 29.92], [0.01, 5.37, 28.11], [2.0, 3.37, 28.11], [0.01, 7.37, 40.8], [-1.99, 5.37, 40.8], [0.01, 1.38, 38.98], [-1.99, 3.37, 38.98], [0.01, 7.37, 37.17], [-1.99, 5.37, 37.17], [0.01, 1.38, 35.36], [-1.99, 3.37, 35.36], [0.01, 7.37, 33.55], [-1.99, 5.37, 33.55], [0.01, 1.38, 31.73], [-1.99, 3.37, 31.73], [0.01, 7.37, 29.92], [-1.99, 5.37, 29.92], [0.01, 1.38, 28.11], [-1.99, 3.37, 28.11]], "relaxed_positions_A": [[-0.01, 1.99, 7.2], [-0.0, 0.49, 8.93], [-0.0, 3.5, 8.92], [1.99, 3.99, 10.25], [-2.0, 3.99, 10.25], [-1.97, 5.99, 11.68], [1.98, 5.99, 11.68], [0.0, 2.0, 13.08], [0.0, 5.99, 13.08], [0.0, 0.0, 14.49], [0.0, 3.99, 14.49], [2.0, 3.99, 15.9], [-2.0, 3.99, 15.9], [2.0, 2.0, 17.32], [-2.0, 2.0, 17.32], [0.0, 2.0, 18.73], [0.0, 5.99, 18.73], [0.0, 0.0, 20.14], [0.0, 3.99, 20.14], [2.0, 3.98, 21.58], [-2.0, 4.03, 21.51], [-2.0, 5.94, 23.02], [-2.0, 2.07, 22.9], [-0.06, 2.0, 24.38], [0.06, 5.99, 24.38], [3.34, 3.95, 25.76], [0.65, 3.95, 25.76], [-2.0, 4.63, 26.74], [0.0, 2.82, 40.98], [2.0, 4.82, 40.98], [0.0, 4.82, 39.17], [2.0, 2.82, 39.17], [0.0, 2.82, 37.35], [2.0, 4.82, 37.35], [0.0, 4.82, 35.54], [2.0, 2.82, 35.54], [0.0, 2.82, 33.73], [2.0, 4.82, 33.73], [0.01, 4.81, 31.91], [2.0, 2.83, 31.93], [0.04, 2.81, 30.06], [2.0, 4.79, 30.07], [-0.02, 4.81, 28.32], [2.0, 2.99, 27.98], [0.0, 6.81, 40.98], [-2.0, 4.82, 40.98], [0.0, 0.83, 39.17], [-2.0, 2.82, 39.17], [0.0, 6.81, 37.35], [-2.0, 4.82, 37.35], [0.0, 0.83, 35.54], [-2.0, 2.82, 35.54], [0.0, 6.81, 33.73], [-2.0, 4.82, 33.73], [-0.01, 0.82, 31.91], [-2.0, 2.81, 31.89], [-0.04, 6.8, 30.06], [-2.0, 4.82, 30.15], [0.02, 0.82, 28.32], [-2.0, 2.73, 28.35]], "largest_force_eV_per_A": 0.043}, "notes_on_the_results": {"warnings": ["ZnSe's bare levels, and so the dipole, are those of its partly filled plane, and may be far from a real surface's. So may the line-up, where the crystals hardly bond."]}, "run_times": ["structure search with the learned potential PET-MAD and D3 (60 atoms): 125 s on 16 vCPUs (AMD EPYC).", "r²SCAN+rVV10 potentials and edges of a bulk crystal in our DFT code (2 atoms): 5 s on 16 vCPUs (Intel Xeon).", "HSE06 band edges of a bulk crystal in our DFT code (2 atoms): 6 s on 16 vCPUs (AMD EPYC).", "r²SCAN+rVV10 relaxation of a slab in our DFT code, 6 runs (28 to 60 atoms): 29 to 3,912 s each on 16 vCPUs (AMD EPYC, Intel Xeon).", "r²SCAN+rVV10 single point of a slab in our DFT code, 5 runs (28 to 60 atoms): 23 to 612 s each on 16 vCPUs (AMD EPYC, Intel Xeon)."]}